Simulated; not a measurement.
{"formula": "AgTlAt2", "space_group": "I4/mcm", "property": "electric field gradients and quadrupole couplings", "method": {"name": "r²SCAN+rVV10", "program": "dft", "known_error": "In our tests on 74 crystals, 83 quadrupole couplings of various elements lay typically 10% from the measured ones, and within 25% four times in five, though small ones can be far off."}, "notes": ["The gradients are for atoms at rest. Vzz is the tensor's principal value of largest size.", "Spin–orbit coupling is left out, which can move the gradients at and beside Tl and At. In our tests it moved some heavy elements' by next to nothing, and Bi's in Bi₂Se₃ by over half.", "We haven't compared a gradient at Tl and At with measurement, so the known error doesn't cover it.", "The remaining notes are on the crystal's structure and ground state.", "Nearly all the compounds of At from which the hull is built are copies of like elements' compounds, so a missing competing phase is likelier than usual.", "Spin–orbit coupling, left out unless a result names it, is strong in At. In our r²SCAN tests it raised four astatides' formation energies by 0.2 eV per At atom, lowered KAtF₄'s by as much, and narrowed the astatides' gaps by up to 0.9 eV.", "The ground state's two gaps alone don't show whether spin–orbit coupling has inverted the bands.", "The gap in r²SCAN+rVV10 is typically 20 to 30% too narrow, by our tests.", "With spin–orbit coupling a gap in r²SCAN+rVV10 is usually too narrow, unless the bands are inverted, so it needn't be nearer the real one than the gap without."], "structure": {"cell": {"a": 8.449, "c": 7.834}, "sites": [["Ag", "4b", 0, 0.5, 0.25], ["Tl", "4a", 0, 0, 0.25], ["At", "8h", 0.1846, 0.6846, 0]], "relaxed_in": "r²SCAN+rVV10", "starting_structure": "a guess, made by putting other elements into another crystal's structure, with its cell estimated from like compounds, by learned potentials and a fit to DFT's volumes"}, "values": {"sites": {"Ag": {"Vzz_1e21_V_per_m2": -2.78, "asymmetry": 0.0, "Vzz_axis": "along c"}, "Tl": {"Vzz_1e21_V_per_m2": 1.77, "asymmetry": 0.0}, "At": {"Vzz_1e21_V_per_m2": 19.2, "asymmetry": 0.4}}}, "ground_state": {"method": "r²SCAN+rVV10", "program": "dft", "energy_above_hull_meV_per_atom": 6, "magnetic_order": "none"}, "notes_on_the_results": {"notes": ["By Löwdin's projections, Ag's d orbitals hold 9.96 electrons, and dxy + dx²−y² − (dxz + dyz)/2 − dz² is 0.00, with z along the axis of Vzz. These counts move charge from anions to cations, so they compare only between sites with like neighbours, and to about 0.03 electron. A positive imbalance makes Vzz more positive, but uneven p orbitals, which aren't counted, often outweigh it."]}, "run_times": {"this_property": ["r²SCAN+rVV10 single point with electric field gradients (8 atoms, 192 k-points): 40 s on 4 vCPUs (Intel Xeon).", "r²SCAN+rVV10 single point (8 atoms, 192 k-points): 68 s on 4 vCPUs (Intel Xeon).", "Together these used 7.2 vCPU-minutes."]}}